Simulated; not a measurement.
{"formula": "Pd5Pt", "space_group": "C2/m", "property": "Bader charges", "method": {"name": "r²SCAN, with Bader's analysis of the density", "program": "our DFT code", "known_error": "In our tests on over 100 crystals, our DFT code's and VASP's mean charges of an element differed by 0.01 e in the median, and by about 0.3 e at most, in perchlorates, where our DFT code's match a calculation with all the electrons."}, "notes": ["A Bader charge is not an oxidation state: in a salt it's usually smaller, and in an alloy it also counts how the atoms share the space.", "Our own script averages the atoms' charges, and gives any maximum of the density on a bond between two like atoms of a non-metal or metalloid to those atoms.", "Electrons between the atoms, as in an electride, count as an atom's unless the density has a maximum there.", "The values leave out spin–orbit coupling.", "The remaining notes are on the crystal's structure and ground state.", "The magnetic orders were compared without spin–orbit coupling, which is strong on Pt, and can change which is lowest."], "caution": "The crystal's structure or ground state is in some doubt; see the notes after the results.", "structure": {"cell": {"a": 4.797, "b": 8.311, "c": 4.792, "beta": 109.36}, "sites": [["Pd", "2a", 0, 0, 0], ["Pd", "4g", 0, 0.3346, 0], ["Pd", "4h", 0, 0.1671, 0.5], ["Pt", "2d", 0, 0.5, 0.5]], "relaxed_in": "r²SCAN", "starting_structure": "a guess, made by putting other elements into another crystal's structure, and relaxing or resizing it with learned potentials"}, "values": {"mean_charges_e": {"Pd": 0.04, "Pt": -0.21}, "mean_basin_volumes_Å3": {"Pd": 14.6, "Pt": 16.9}}, "ground_state": {"method": "r²SCAN", "program": "our DFT code", "energy_above_hull_meV_per_atom": 2, "magnetic_order": "ferromagnetic"}, "notes_on_the_results": {"notes": ["The remaining notes are on the crystal's structure and ground state.", "DFT often gives a metal weak moments that the real one lacks, so this one's may not be real.", "Spin–orbit coupling takes the ground state's density of states at the Fermi level from 1.39 to 1.66 per eV per atom. So large a change may come from a sharp peak, and is then unreliable.", "Spin–orbit coupling takes the ground state's largest spin moment from 0.51 to 0.35 μB."]}, "run_times": {"this_property": ["Our DFT code, r²SCAN single point with Bader charges (6 atoms, 972 k-points, spin-polarised): 25 s on 16 vCPUs (AMD EPYC)."]}}